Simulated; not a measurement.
{"formula": "FrMnP", "space_group": "P4/nmm", "property": "relaxed structure and formation energy", "method": {"name": "r²SCAN+rVV10", "program": "dft", "known_error": "On layered crystals in our tests, it missed measured formation enthalpies by 0.08 eV per atom and volumes by 1.9% on average."}, "notes": ["DFT took every step of the relaxation. No distortion of lower symmetry was looked for, except any that an order of spins or orbitals brings, so the crystal may be unstable against one.", "The values with spin–orbit coupling rest on a further run, with no atom moved and the spins started along c. All the others leave it out.", "The hull is built from a list of measured and predicted phases of these elements, in the same method. Most of those were relaxed by a learned potential and then loosely by DFT, which in a few left the potential's cell as it was.", "Nearly all the compounds of Fr from which the hull is built are copies of like elements' compounds, so a missing competing phase is likelier than usual.", "Francium has no stable isotope, so this crystal is radioactive.", "Its gap is called direct or indirect in the zone of the magnetic cell, which is twice as large as the crystal's primitive cell and folds its bands.", "Without a U, the gap in r²SCAN+rVV10 of a compound with moments on an open d shell can be several times too narrow.", "r²SCAN+rVV10 can choose the wrong magnetic order, or give one to a crystal that really has none."], "caution": "Some of these results are doubtful; see the notes after them.", "values": {"formation_energy_eV_per_atom": -0.644, "energy_above_hull_meV_per_atom": 0, "band_gap_eV": 0.83, "gap_is_direct": true, "least_direct_gap_eV": 0.83, "density_g_per_cm3": 6.11, "volume_Å3_per_atom": 27.99, "magnetic_order": "antiferromagnetic", "kind_of_order_is_decided_in_this_method": true, "net_moment_μB_per_formula_unit": 0.0, "formation_energy_with_spin_orbit_eV_per_atom": -0.651, "band_gap_with_spin_orbit_eV": 0.83, "dimensions_of_bonding": 2, "is_polar": false, "nearest_neighbours_Å": {"Mn–P": 2.48, "Fr–P": 3.53}, "neighbours": {"Fr": "4 P at 3.53 Å [FrP₄, all to one side, with angles of 73 and 115°; 1 more P at 4.50 Å]", "Mn": "4 P at 2.48 Å and 4 Mn at 2.98 Å [MnP₄ tetrahedron, angles 106 to 116°]", "P": "4 Mn at 2.48 Å and 4 Fr at 3.53 Å [PMn₄Fr₄ square antiprism]"}, "shortest_distances_of_other_pairs_Å": {"Fr–Mn": 3.83}, "lowest_mixture_of_other_formulas": [{"formula": "FrMn2P2", "space_group": "I4/mmm", "share_of_atoms": 0.833, "formation_energy_eV_per_atom": -0.65, "structure_is_by_analogy": true}, {"formula": "Fr", "share_of_atoms": 0.167}], "energy_above_that_mixture_meV_per_atom": -102}, "structure": {"origin_choice": 2, "cell": {"a": 4.217, "c": 9.441}, "sites": [["Fr", "2c", 0.25, 0.25, 0.3386], ["Mn", "2a", 0.75, 0.25, 0], ["P", "2c", 0.25, 0.25, 0.8616]], "relaxed_in": "r²SCAN+rVV10", "before_relaxation": {"source": "a guess, made by putting other elements into another crystal's structure, with its cell estimated from like compounds, by learned potentials and a fit to DFT's volumes", "space_group": "P4/nmm", "origin_choice": 2, "cell": {"a": 4.343, "c": 11.682}, "sites": [["Fr", "2c", 0.25, 0.25, 0.2774], ["Mn", "2a", 0.75, 0.25, 0], ["P", "2c", 0.25, 0.25, 0.8859]]}}, "notes_on_the_results": {"notes": ["The crystal's relaxation moved far from the starting structure.", "Through its 4 P, Mn shares edges with 4 Mn, and corners with 4 Mn (Mn–P–Mn 116°). That count leaves out Fr.", "The strongest bonds, judged by their lengths, form layers, and the shortest contact between those is Fr–Fr at 4.26 Å.", "The formation energy is relative to bcc Fr (a calculated form, as the solid has never been made), antiferromagnetic δ-Mn (lower in r²SCAN+rVV10 than its usual form) and black P (measured enthalpies usually start from red P or else from white P, which lies higher)."]}, "run_times": {"relaxation_and_ground_state": ["r²SCAN+rVV10 single point, 15 runs (spin-polarised): from 23 s (6 atoms, 196 k-points, light settings) to 66 s (6 atoms, 200 k-points, light settings) on 4 vCPUs (Intel Xeon), summing to 11 min.", "r²SCAN+rVV10 single point, 15 runs (12 atoms, spin-polarised): from 10 s (98 k-points, light settings) to 63 s (128 k-points, light settings) on 16 vCPUs, summing to 6.5 min.", "r²SCAN+rVV10 relaxation, 5 runs (spin-polarised): from 93 s (6 atoms, 384 k-points, 6 steps) to 4.8 min (12 atoms, 128 k-points, 8 steps) on 16 vCPUs, summing to 13 min.", "r²SCAN+rVV10 relaxation, 2 runs (6 atoms, 100 k-points, spin-polarised, 2 steps): 58 to 61 s each on 4 vCPUs (Intel Xeon).", "r²SCAN+rVV10 single point with band energies, 2 runs (12 atoms, 128 k-points, spin-polarised): 15 s (bands at 57 k-points) and 30 s (bands at 13 k-points) on 16 vCPUs.", "r²SCAN+rVV10 single point with band energies (12 atoms, 36 k-points, bands at 12 k-points, spin-polarised): 54 s on 4 vCPUs (Intel Xeon).", "r²SCAN+rVV10+SOC single point with band energies (12 atoms, 36 k-points, bands at 12 k-points): 2.9 min on 16 vCPUs (Intel Xeon).", "Together these used 7.0 vCPU-hours."]}}